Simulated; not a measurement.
{"property": "segregation of a dopant, solute or vacancy to a planar fault", "host": "Rh", "host_structure": "fcc", "fault": "top of the slip by 1/6[1 1 -2] on (1 1 1)", "guest": "Ti on a site of Rh", "series": ["Guests on sites of Rh at the top of the slip by 1/6[1 1 -2] on (1 1 1) in fcc Rh"], "definition": "A segregation energy is that of the cell with the guest at a site, less that with it at the reference, 9.9 Å from the fault's middle. A negative one means that the fault binds the guest. The crystal has slipped by 0.56 of the vector, where its energy is highest, so a negative one lowers the barrier to slip.", "method": "r²SCAN, with plane waves and PAW, in a fixed periodic cell of 120 sites, in which the faults lie 22 Å apart and the guest 9.3 Å from its images. The learned potential PET-MAD, which knows no charge, relaxed 15 starts, with the guest or its neighbours pushed off each site. r²SCAN relaxed every atom, from each ideal site, keeping each start's symmetry, with each atomic plane's centre held sideways. The plane waves faded out smoothly about a cutoff of 450 eV, with Gaussian smearing of 0.2 eV, and energies are taken to zero width. It was relaxed on 4×4×1 k-points, and its energy is on 7×7×2. The DFT code's search for lower electronic states ran on each final structure, on the coarser mesh, and included magnetic ones. PBEsol and RPBE repeated the main sites as single points on r²SCAN's structures, at 360 and 360 eV. The structures were scaled by 0.995 for PBEsol and 1.014 for RPBE, which brings the pure host to that functional's own volume. There is no spin–orbit coupling, and no vibration or temperature. Neighbours are listed out to 3.28 Å, or to 1.22 times the nearest one's distance if that is more.", "known_errors": "These segregation energies haven't been checked against measurements. Wider or longer cells, or denser k-meshes, moved the energies of ten substitutional solutes in nonmagnetic elemental metals by 0.005 eV (5%) on average, and at most by 0.02. Larger cells weren't tried in compounds. A search with three times the starts and no symmetry changed one of 13 cases drawn at random, none of them an interstitial, by over 0.01 eV. That was Ni in TiN, by 0.06, which can leave its site in several directions. A metal's expansion is an estimate, corrected by the finer mesh's stress and a guessed stiffness, and can differ by 0.05 Å from its relaxed structure's.", "segregation_energy_on_the_site_nearest_the_fault's_middle_eV": {"r2SCAN": 0.019, "PBEsol": 0.0, "RPBE": 0.012}, "agreement": "A method is within 0.01 of zero, so the sign is unsure. They span 0.019, or 184% of their mean size.", "lowest_site_near_the_fault": {"height_ang": -3.32, "segregation_energy_eV": {"r2SCAN": -0.137, "PBEsol": -0.128, "RPBE": -0.119}}, "sites": [{"height_ang": -1.14, "segregation_energy_eV": {"r2SCAN": 0.019, "PBEsol": 0.0, "RPBE": 0.012}, "r2SCAN": {"without_the_guest": {"neighbours_ang": "2 Rh at 2.649, 3 Rh at 2.680, 6 Rh at 2.688, 1 Rh at 3.193", "bader_charge_e": -0.01}, "neighbours_ang": "2 Rh at 2.612, 2 Rh at 2.665, 4 Rh at 2.679, 2 Rh at 2.694, 1 Rh at 2.711, 1 Rh at 3.137", "move_off_the_site_ang": 0.05, "bader_charge_e": 1.55, "segregation_on_the_coarser_mesh_eV": 0.004}}, {"height_ang": -3.32, "segregation_energy_eV": {"r2SCAN": -0.137, "PBEsol": -0.128, "RPBE": -0.119}, "r2SCAN": {"without_the_guest": {"neighbours_ang": "3 Rh at 2.680, 9 Rh at 2.687", "bader_charge_e": 0.01}, "neighbours_ang": "2 Rh at 2.641, 1 Rh at 2.652, 2 Rh at 2.659, 4 Rh at 2.672, 2 Rh at 2.704, 1 Rh at 2.717", "move_off_the_site_ang": 0.05, "bader_charge_e": 1.55, "segregation_on_the_coarser_mesh_eV": -0.15}}, {"height_ang": -5.52, "segregation_energy_eV": {"r2SCAN": 0.017}, "r2SCAN": {"without_the_guest": {"neighbours_ang": "12 Rh at 2.687", "bader_charge_e": 0.0}, "neighbours_ang": "4 Rh at 2.667, 4 Rh at 2.673, 4 Rh at 2.677", "move_off_the_site_ang": 0.0, "bader_charge_e": 1.55, "segregation_on_the_coarser_mesh_eV": 0.015}}, {"height_ang": -7.71, "segregation_energy_eV": {"r2SCAN": 0.019}, "r2SCAN": {"without_the_guest": {"neighbours_ang": "12 Rh at 2.688", "bader_charge_e": 0.0}, "neighbours_ang": "6 Rh at 2.669, 5 Rh at 2.677, 1 Rh at 2.681", "move_off_the_site_ang": 0.0, "bader_charge_e": 1.55, "segregation_on_the_coarser_mesh_eV": 0.019}}, {"height_ang": -9.91, "role": "the reference", "stands_at_eV": 0.0, "r2SCAN": {"without_the_guest": {"neighbours_ang": "12 Rh at 2.688", "bader_charge_e": 0.0}, "neighbours_ang": "6 Rh at 2.669, 6 Rh at 2.678", "move_off_the_site_ang": 0.0, "bader_charge_e": 1.55}}], "change_in_the_fault's_energy_for_each_percent_of_those_sites_mJ_per_m2": {"about": "It's an estimate for dilute guests spread at random, with no segregation. One part sums the energies on the 6 atomic planes of Rh nearest the fault, and is uncertain by about 2.9, from the reference alone. The other is from the fault's own stress, as each per cent changes the lattice by +0.025%, taken as alike along all axes.", "r2SCAN": -5.2, "its_parts": {"from_the_sites": -5.2, "from_the_lattice": -0.1}}, "relaxation_volume_at_the_reference_from_the_cell's_pressure_r2SCAN_ang3": 1.0, "clean_fault_r2SCAN": {"energy_mJ_per_m2": 496, "expansion_along_the_normal_ang": 0.06, "volume_for_each_site_ang3": 13.77}, "perfect_crystal_r2SCAN": {"space_group": "Fm-3m (225)", "unstrained_cell_to_which_the_indices_refer": {"a_ang": 3.801, "b_ang": 3.801, "c_ang": 3.801, "alpha": 90.0, "beta": 90.0, "gamma": 90.0}, "bulk_modulus_at_fixed_shape_and_sites_GPa": 281}, "structures_r2SCAN": {"about": "The atoms are those nearest the guest, in Å from it, with z along the fault's normal.", "cell_ang": [[8.063, -4.655, 0.0], [0.0, 9.311, 0.0], [-0.591, 1.21, 22.007]], "at_a_height_of_-1.14_ang": ["Ti 0.000 0.000 0.000", "Rh -0.585 1.233 2.227", "Rh 0.774 -1.122 2.229", "Rh -2.664 0.013 -0.067", "Rh -1.324 -2.313 -0.066", "Rh 2.677 0.005 -0.055", "Rh 1.342 2.317 -0.056", "Rh 1.336 -2.321 -0.052", "Rh -1.344 2.319 -0.055", "Rh 1.334 -0.767 -2.210", "Rh 0.002 1.541 -2.211", "Rh -1.331 -0.768 -2.234", "Rh -1.926 -1.111 2.212", "Rh 2.091 1.208 2.230", "Rh 0.007 -3.097 -2.233", "Rh 2.689 1.553 -2.227", "Rh -2.681 1.556 -2.234", "Rh -0.589 -3.443 2.226", "Rh -3.277 1.213 2.226", "Rh 3.441 -1.111 2.226", "Rh 0.759 3.537 2.226", "Rh -0.586 -0.337 4.401", "Rh 2.095 -3.442 2.228", "Rh -1.933 3.536 2.228", "Rh -4.022 -2.322 -0.045", "Rh 0.003 -4.653 -0.052", "Rh -4.030 2.330 -0.051", "Rh -2.684 -3.097 -2.234", "Rh 2.694 -3.099 -2.232", "Rh 4.033 -0.775 -2.232"], "at_the_reference": ["Ti 0.000 0.000 0.000", "Rh -1.334 -2.309 0.000", "Rh 1.335 -2.310 0.001", "Rh 1.334 2.311 0.000", "Rh 2.669 0.001 0.001", "Rh -2.669 0.001 -0.001", "Rh -1.335 2.312 -0.001", "Rh 1.337 -0.770 -2.187", "Rh 0.000 -1.543 2.188", "Rh -1.337 -0.771 -2.187", "Rh -1.337 0.773 2.188", "Rh 0.001 1.545 -2.187", "Rh 1.338 0.774 2.189", "Rh 0.000 -3.099 -2.190", "Rh -2.684 -1.549 2.191", "Rh 2.684 -1.549 2.191", "Rh 2.685 1.551 -2.190", "Rh -2.684 1.551 -2.190", "Rh 0.000 3.101 2.190", "Rh 1.342 0.776 -4.388", "Rh -2.689 -3.100 -2.194", "Rh 0.000 -1.549 -4.389", "Rh 2.690 -3.101 -2.193", "Rh 0.000 1.551 4.389", "Rh 2.690 3.102 2.194", "Rh 4.031 -0.778 -2.193", "Rh -4.031 -2.327 0.000", "Rh -1.342 -0.774 4.389", "Rh 0.001 -4.655 0.000", "Rh 1.342 -3.880 2.194"]}, "run_times": ["r²SCAN relaxation of the perfect crystal, in the DFT code (1 atoms): 13 s on 8 vCPUs (AMD EPYC).", "r²SCAN single points of the perfect crystal, in the DFT code (10 atoms): 175 s on 8 vCPUs (AMD EPYC).", "r²SCAN relaxations and single points along a slip, in the DFT code, 2 runs (10 atoms): 179 to 1,861 s each on 16 vCPUs (AMD EPYC).", "a search of a guest's sites and forms on the learned potential PET-MAD (120 atoms): 43 s on 16 vCPUs (AMD EPYC).", "r²SCAN runs of the wide cell without a guest, in the DFT code, 2 runs (120 atoms): 201 to 1,125 s each on 16 vCPUs (AMD EPYC).", "r²SCAN relaxation and single point of a guest at one site, in the DFT code, 5 runs (120 atoms): 1,450 to 7,009 s each on 16 vCPUs (AMD EPYC, Intel Xeon).", "PBEsol search for the perfect crystal's volume, in the DFT code (1 atoms): 7 s on 8 vCPUs (AMD EPYC).", "PBEsol single points on r²SCAN's structures, in the DFT code, 3 runs (120 atoms): 1,880 to 1,986 s each on 16 vCPUs (Intel Xeon).", "RPBE search for the perfect crystal's volume, in the DFT code (1 atoms): 8 s on 8 vCPUs (AMD EPYC).", "RPBE single points on r²SCAN's structures, in the DFT code, 3 runs (120 atoms): 1,935 to 2,308 s each on 16 vCPUs (Intel Xeon)."]}